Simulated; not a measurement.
{"material": "Fm-3m Pt(100) on Pa-3 ZnSe₂(100)", "family": "metals on semiconductors and insulators", "design": {"substrate": "ZnSe2", "film": "Pt", "fit": 1}, "method": "One abrupt interface between two stoichiometric slabs in vacuum, at 0 K, with the film strained to the substrate. Indices are on the axes of each space group's standard setting. Each crystal was relaxed beforehand in r²SCAN+rVV10 in VASP. The learned potential PET-MAD ranked its faces and endings, and with D3 chose the arrangement, and but for magnetic metals and some other magnets set the film's thinning and inner displacements and each slab's far face, which DFT holds as they are. r²SCAN+rVV10 in our DFT code (PAW, 480 eV, dipole correction) relaxed up to 6 Å on each side of the interface, and the same atoms of each slab alone, for up to three pairs of endings. The values are those of the pair with the highest work of separation less the cost of its two cuts, which is the potential's less what the bare slabs gain in DFT. Band edges are those of the unstrained bulk crystals in HSE06, plus any spin–orbit shift from r²SCAN in VASP, lined up by the atoms' potentials in each slab's middle, and followed to the interface along any field there.", "check_against_measurements": {"summary": "The barriers were compared with published measurements on 249 pairs, whatever face was measured and with a pair's two barriers related by its measured gap, and were 0.45 eV off for electrons and 0.53 for holes (root mean square), with the largest misses on wide gaps. Their differences between two substrates under one metal beat predicting none, though for electrons only narrowly without the gaps of over 5 eV, but those between two metals on one substrate didn't: they were 0.44 eV off against 0.38, though 70% of those measured at 0.2 eV or more had the right sign. The works were compared with those of 62 pairs, mostly from liquid drops on ceramics or glass and then raised by 28% (the median by which the solid metals' calculated surface energies exceed their liquids' measured surface tensions), and were 0.76 J/m² too high on average, most of all on nitrides, SiC and diamond, and their differences were worse than predicting none (1.04 against 0.54 J/m²). The dipole is unchecked. Where two metals' barriers were calculated to differ by 0.65 eV or more, the measured difference was typically a third of that, so a ranking of metals is the calculation's, and may not hold in real contacts. The 25 electron barriers that were calculated at 0.6 eV or less, with 1.5 eV or more for holes, were 0.5 eV too low on average. About a fifth of the library was added after this comparison: most of its magnets, ordered alloys and semimetals, every crystal of over 24 atoms, and those with Pr, Nd or a noble gas. Eleven electron barriers with those metals, seven of them Cr's, were then 0.77 eV off, or 0.43 without Cr on BN, which was 2.2 eV too low. Three more were stopped unfinished.", "properties": {"electron barrier": {"bar": "missed, with an error in a change of substrate of 0.63 eV, against a bar of 0.40 and 1.31 for predicting no change", "least_change_taken_as_resolved": "0.65 eV"}, "hole barrier": {"bar": "missed, with an error in a change of substrate of 0.80 eV, against a bar of 0.40 and 1.71 for predicting no change", "least_change_taken_as_resolved": "0.8 eV"}}, "failed": {"a barrier's change between two metals on one substrate": "an error of 0.44 eV, against a bar of 0.40 and 0.38 for predicting no change", "work of separation": "an error in a change of 1.04 J/m², against a bar of 0.45 and 0.54 for predicting no change"}}, "known_limit": "Against measurements of liquid metals on crystals with a gap, this method's works of separation did worse than predicting no change. They are those of ideal, clean faces, and can be many times the measured ones, above all on diamond, SiC and nitrides.", "warnings": ["Nothing tests how far the two crystals would react in time, or whether this interface could be grown. Other faces, endings or oxygen contents can give very different values."], "caution": "Some of these results are doubtful; see the notes after them.", "substrate": {"formula": "ZnSe2", "space_group": "Pa-3", "lattice_lengths_A": [6.28, 6.28, 6.28], "face": "(100)", "cells_in_the_ending": 1, "outer_planes_before_relaxing": "Se₂, Zn₂ at 0.7 Å, Se₂ at 1.4 Å", "on_the_relaxed_bare_face": "each element's outermost atom lies at a depth of 0.0 Å for Se and 1.0 Å for Zn", "hse06_gap_eV": 1.65, "r2scan_rvv10_gap_without_spin_orbit_coupling_eV": 1.12, "spin_orbit_coupling_included": true, "bare_ionisation_energy_eV": 5.35, "bare_electron_affinity_eV": 3.7}, "film": {"formula": "Pt", "space_group": "Fm-3m", "lattice_lengths_A": [3.935, 3.935, 3.935], "face": "(100)", "cells_in_the_ending": 1, "outer_planes_before_relaxing": "Pt, Pt at 2.0 Å", "note": "The lattice lengths are the unstrained crystal's, and the bare levels the strained film's.", "bare_work_function_eV": 5.82}, "fit": "5 cells of Pt(100) on 1 of ZnSe₂(100), with [031] along [010], in 39.4 Å² and 78 atoms; the film is strained by +0.9% and +0.9% in the plane and −1.5% along its normal", "values": {"electron_barrier_eV": 1.51, "hole_barrier_eV": 0.14, "work_of_separation_J_per_m2": 2.43, "shortest_distance_across_A": 2.41, "interface_dipole_eV": 0.61}, "standard_errors": {"electron_barrier_eV": 0.2, "hole_barrier_eV": 0.2, "interface_dipole_eV": 0.2}, "definitions": {"electron_barrier_eV": "The substrate's conduction edge less the Fermi level.", "hole_barrier_eV": "The Fermi level less the substrate's valence edge.", "work_of_separation_J_per_m2": "The energy to part the interface into two relaxed slabs, with the film still strained.", "shortest_distance_across_A": "The shortest distance between an atom of the substrate and one of the film.", "interface_dipole_eV": "How far joining raises the film's levels against the substrate's, from where a common vacuum level puts them.", "standard_errors": "Rough allowances for tied endings, a field in a slab, charge in r²SCAN's bands or a semimetal's gap on the k-mesh. They aren't statistical, and leave out the method's own error."}, "search": ["the learned potential PET-MAD, with D3's dispersion, relaxed 32 placings, and has a work of separation of 2.32 J/m² for this one", "ZnSe₂ ends, before relaxing and in one cell of its face, in Se₂, Zn₂ at 0.7 Å, Se₂ at 1.4 Å"], "other_endings": [], "bonding": "shortest distance across 2.41 Å (Pt–Se, the film's atom first); contacts within 1.17 times their covalent radii and 0.7 Å of both atoms' shortest: Pt–Se 15.2 per nm² at 2.41–2.60 Å, Pt–Zn 17.8 per nm² at 2.52–2.88 Å", "structure": {"cell_A": [[6.28, 0.0, 0.0], [0.0, 6.28, 0.0], [0.0, 0.0, 50.4]], "symbols": "Se Se Zn Zn Se Se Se Se Zn Zn Se Se Se Se Zn Zn Se Se Se Se Zn Zn Se Se Se Se Zn Zn Se Se Se Se Zn Zn Se Se Se Se Zn Zn Se Se Se Se Zn Zn Se Se Pt Pt Pt Pt Pt Pt Pt Pt Pt Pt Pt Pt Pt Pt Pt Pt Pt Pt Pt Pt Pt Pt Pt Pt Pt Pt Pt Pt Pt Pt", "substrate_atoms": 48, "positions_from_the_learned_potential_A": [[3.84, 3.96, 7.68], [5.58, 0.82, 7.68], [6.07, 3.19, 8.65], [3.36, 0.04, 8.64], [2.44, 2.52, 8.97], [0.7, 5.67, 8.97], [3.85, 5.58, 10.96], [5.58, 2.44, 10.96], [0.07, 6.25, 11.48], [3.08, 3.11, 11.47], [2.45, 0.69, 12.26], [0.69, 3.83, 12.26], [3.82, 3.82, 14.01], [5.6, 0.68, 14.01], [0.0, 3.14, 14.7], [3.14, 0.0, 14.7], [2.46, 2.46, 15.38], [0.68, 5.6, 15.38], [3.82, 5.6, 17.15], [5.6, 2.46, 17.15], [0.0, 0.0, 17.84], [3.14, 3.14, 17.84], [2.46, 0.68, 18.52], [0.68, 3.82, 18.52], [3.82, 3.82, 20.29], [5.6, 0.68, 20.29], [0.0, 3.14, 20.98], [3.14, 0.0, 20.98], [2.46, 2.46, 21.66], [0.68, 5.6, 21.66], [3.82, 5.6, 23.43], [5.6, 2.46, 23.43], [0.0, 0.0, 24.12], [3.14, 3.14, 24.12], [2.46, 0.68, 24.8], [0.68, 3.82, 24.8], [3.82, 3.79, 26.57], [5.59, 0.63, 26.57], [0.05, 3.1, 27.23], [3.07, 6.27, 27.25], [2.45, 2.43, 27.92], [0.68, 5.55, 27.95], [3.79, 5.67, 29.78], [5.72, 2.54, 29.68], [5.61, 0.69, 31.19], [4.09, 3.55, 31.12], [2.5, 1.03, 31.03], [0.78, 4.31, 31.54], [0.71, 4.52, 42.72], [1.34, 0.12, 40.84], [0.71, 4.51, 38.91], [1.34, 0.12, 36.97], [0.72, 4.58, 35.05], [1.28, 0.14, 32.93], [1.97, 2.0, 42.72], [2.6, 3.89, 40.84], [1.97, 2.0, 38.91], [2.6, 3.9, 36.98], [1.96, 1.96, 35.05], [2.63, 3.88, 33.12], [4.48, 3.26, 42.72], [5.11, 5.14, 40.84], [4.48, 3.26, 38.91], [5.12, 5.15, 36.98], [4.45, 3.26, 35.05], [5.08, 5.14, 32.98], [5.74, 0.75, 42.72], [0.09, 2.63, 40.84], [5.74, 0.75, 38.91], [0.08, 2.64, 36.98], [5.73, 0.78, 34.99], [0.06, 2.62, 33.13], [3.23, 5.77, 42.72], [3.85, 1.37, 40.84], [3.23, 5.77, 38.91], [3.85, 1.37, 36.98], [3.27, 5.78, 35.0], [3.88, 1.42, 32.97]], "relaxed_positions_A": [[3.84, 3.96, 7.68], [5.58, 0.82, 7.68], [6.07, 3.19, 8.65], [3.36, 0.04, 8.64], [2.44, 2.52, 8.97], [0.7, 5.67, 8.97], [3.85, 5.58, 10.96], [5.58, 2.44, 10.96], [0.07, 6.25, 11.48], [3.08, 3.11, 11.47], [2.45, 0.69, 12.26], [0.69, 3.83, 12.26], [3.82, 3.82, 14.01], [5.6, 0.68, 14.01], [0.0, 3.14, 14.7], [3.14, 0.0, 14.7], [2.46, 2.46, 15.38], [0.68, 5.6, 15.38], [3.82, 5.6, 17.15], [5.6, 2.46, 17.15], [0.0, 0.0, 17.84], [3.14, 3.14, 17.84], [2.46, 0.68, 18.52], [0.68, 3.82, 18.52], [3.82, 3.82, 20.29], [5.6, 0.68, 20.29], [0.0, 3.14, 20.98], [3.14, 0.0, 20.98], [2.46, 2.46, 21.66], [0.68, 5.6, 21.66], [3.82, 5.6, 23.43], [5.6, 2.46, 23.43], [0.0, 0.0, 24.12], [3.14, 3.14, 24.12], [2.46, 0.68, 24.8], [0.68, 3.82, 24.8], [3.82, 3.81, 26.59], [5.59, 0.63, 26.59], [0.07, 3.11, 27.2], [3.04, 6.28, 27.21], [2.46, 2.45, 27.94], [0.66, 5.58, 27.98], [3.77, 5.68, 29.77], [5.7, 2.53, 29.67], [5.62, 0.69, 31.2], [4.11, 3.59, 31.11], [2.51, 1.02, 31.07], [0.8, 4.3, 31.59], [0.72, 4.51, 42.73], [1.35, 0.11, 40.85], [0.72, 4.51, 38.91], [1.35, 0.11, 37.0], [0.73, 4.55, 35.09], [1.28, 0.1, 32.97], [1.97, 1.99, 42.73], [2.6, 3.88, 40.85], [1.97, 1.99, 38.91], [2.6, 3.88, 37.0], [1.98, 1.93, 35.07], [2.65, 3.84, 33.14], [4.49, 3.25, 42.73], [5.11, 5.13, 40.85], [4.49, 3.25, 38.91], [5.12, 5.14, 37.0], [4.45, 3.25, 35.08], [5.08, 5.13, 33.03], [5.74, 0.74, 42.73], [0.09, 2.62, 40.85], [5.74, 0.74, 38.91], [0.09, 2.63, 37.0], [5.73, 0.77, 35.04], [0.09, 2.6, 33.16], [3.23, 5.76, 42.73], [3.86, 1.37, 40.85], [3.23, 5.76, 38.91], [3.85, 1.35, 37.0], [3.27, 5.77, 35.02], [3.92, 1.41, 32.99]], "largest_force_eV_per_A": 0.012}, "notes_on_the_results": {"warnings": ["The Fermi level has reached r²SCAN's own valence band, whose carriers hold it back, so the barriers are less sure. The edges are read just behind the relaxed atoms.", "The joined cell has rearranged, moving an atom of Zn in ZnSe₂ by 1.3 Å, and another search could end elsewhere."]}, "run_times": ["structure search with the learned potential PET-MAD and D3 (78 atoms): 118 s on 16 vCPUs (Intel Xeon).", "r²SCAN+rVV10 potentials and edges of a bulk crystal in our DFT code (12 atoms): 4 s on 16 vCPUs (AMD EPYC).", "HSE06 band edges of a bulk crystal in our DFT code (12 atoms): 35 s on 16 vCPUs (Intel Xeon).", "r²SCAN+rVV10 relaxation of a slab in our DFT code, 3 runs (30 to 78 atoms): 38 to 351 s each on 16 vCPUs (AMD EPYC, Intel Xeon).", "r²SCAN+rVV10 single point of a slab in our DFT code, 3 runs (30 to 78 atoms): 67 to 324 s each on 16 vCPUs (AMD EPYC, Intel Xeon)."]}